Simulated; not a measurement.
{"series": "Pairs of Hf on a site of La with a defect on a site of O in hexagonal La2O3, at the charge +1", "what_changes": "the partner", "about": "These values are gathered from the members' own records, and the series may have further members that aren't given here. A pair of members is compared in the methods that have both. The methods disagree on it if two put it in opposite orders, each by more than any stated margin, and it's otherwise too close to tell if one is within that margin. Signs are counted likewise. A percentage is null where the mean size is within the margin. Agreement between methods doesn't show that they're right.", "quantities": [{"quantity": "the relaxation volume with the Fermi level tied to the conduction band's edge, in Å³", "methods_and_checks": ["Plane-wave PAW DFT, from supercells' stresses, with each method on its own lattice. Against measurements, and as a share of their mean size, HSE06 missed the volumes of 12 dopants in Si, Ge, GaAs and diamond by 20% on average, the pressure shifts of 16 levels in Si, Ge, GaAs and InP by 19%, and the traceless dipoles of 6 defects in Si and diamond by 26%, with every clear sign right. Most of those levels' shifts are largely the band's own. No other host was checked, and so no oxide or nitride."], "members": [{"member": "F on a site of O", "HSE06": -0.4, "DD-r²SCAN": -2.3, "r²SCAN": -2.3}, {"member": "a vacancy of O", "HSE06": -1.7, "DD-r²SCAN": -2.9, "r²SCAN": -3.1}], "agreement": {"margin": 0.7, "all methods": {"on_each_member's_sign": {"agree": 1, "disagree": 0, "too_close_to_tell": 1}, "on_each_pair's_order": {"agree": 0, "disagree": 0, "too_close_to_tell": 1}}, "DD-r²SCAN against HSE06": {"on_each_member's_sign": {"agree": 1, "disagree": 0, "too_close_to_tell": 1}, "on_each_pair's_order": {"agree": 0, "disagree": 0, "too_close_to_tell": 1}, "mean_difference": -1.55, "mean_absolute_difference_as_percent_of_the_mean_size": 147.6, "mean_absolute_difference_in_changes_between_members_as_percent_of_their_mean_size": 53.8}, "r²SCAN against HSE06": {"on_each_member's_sign": {"agree": 1, "disagree": 0, "too_close_to_tell": 1}, "on_each_pair's_order": {"agree": 1, "disagree": 0}, "mean_difference": -1.65, "mean_absolute_difference_as_percent_of_the_mean_size": 157.1, "mean_absolute_difference_in_changes_between_members_as_percent_of_their_mean_size": 38.5}}}]}